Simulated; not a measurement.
{"formula": "CmTaO4", "space_group": "C2/c", "property": "magnetic ground state among collinear orders", "method": {"name": "r²SCAN", "program": "dft", "known_error": "On compounds of Ce, Yb and the actinides in our tests, it told rightly whether a magnet has a net moment or is an antiferromagnet in 29 of 41, and gave moments to 30 of 43 that have no magnetic order."}, "notes": ["The moments are spins alone, and a site's is that within a sphere whose radius is about 0.4 of its atom's shortest bond.", "The values with spin–orbit coupling rest on a further run, with no atom moved and the spins started along c. All the others leave it out.", "Nearly all the compounds of Cm from which the hull is built are copies of like elements' compounds, so a missing competing phase is likelier than usual.", "In a wide-gap oxide of Ti, V, Nb, Ta, Mo or W, the gap in r²SCAN is typically 0 to 15% below the measured edge of absorption, by our tests.", "With spin–orbit coupling a gap in r²SCAN is usually too narrow, so it needn't be nearer the real one than the gap without."], "caution": "Some of these results are doubtful; see the notes after them.", "structure": {"cell": {"a": 7.139, "b": 11.247, "c": 5.12, "beta": 130.07}, "sites": [["Cm", "4e", 0, 0.132, 0.25], ["Ta", "4e", 0, 0.5996, 0.25], ["O", "8f", 0.1513, 0.2934, 0.6604], ["O", "8f", 0.2359, 0.4683, 0.2021]], "relaxed_in": "r²SCAN", "starting_structure": "a guess, made by putting other elements into another crystal's structure, with its cell estimated from like compounds, by learned potentials and a fit to DFT's volumes"}, "values": {"magnetic_order": "antiferromagnetic", "kind_of_order_is_decided_in_this_method": true, "net_moment_μB_per_formula_unit": 0.0, "site_moments_μB": {"Cm": [6.44, -6.44]}, "with_spin_orbit": {"sizes_of_spin_moments_μB": {"Cm": 6.26}}, "without_it_on_the_same_k_points": {"sizes_of_spin_moments_μB": {"Cm": 6.44}}, "list_of_orders": [{"order": "the ground state's order (spins opposed in all of the Cm–Cm pairs at 3.82 Å, all at 3.92 Å and none at 6.66 Å)", "energy_meV_per_magnetic_atom": -7.9}, {"order": "spins opposed in all of the Cm–Cm pairs at 3.82 Å, half at 3.92 Å and half at 6.66 Å", "energy_meV_per_magnetic_atom": -6.4}, {"order": "spins opposed in half of the Cm–Cm pairs at 3.82 Å, all at 3.92 Å and half at 6.66 Å", "energy_meV_per_magnetic_atom": -5.7}, {"order": "spins opposed in all of the Cm–Cm pairs at 3.82 Å, none at 3.92 Å and all at 6.66 Å", "energy_meV_per_magnetic_atom": -4.7}, {"order": "parallel spins", "energy_meV_per_magnetic_atom": 0}]}, "ground_state": {"method": "r²SCAN", "program": "dft", "energy_above_hull_meV_per_atom": 0}, "notes_on_the_results": {"notes": ["By their coarse meshes of k-points, the list's energies can be several meV off.", "Spins are opposed in all of the Cm–Cm pairs at 3.82 Å and in all at 3.92 Å. The spins form alternating (010) layers, 2.7 to 3.0 Å apart.", "This is the lowest state found from ten collinear starts. The list's distances and energies, per Cm, are from rougher runs with fewer k-points, on the structure relaxed from parallel spins. With the full k-points, and relaxed only where that promised a gain, this state lies 7.9 meV per Cm below parallel spins. Relaxing this order promised next to no gain, so its structure is the one to which the parallel start relaxed. The list leaves out further states, from −4.3 up."]}}